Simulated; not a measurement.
{"material": "Fm-3m Ir₂P(100) on I4mm BaSrTi₂O₆(110) [perovskite (100)]", "family": "metals on semiconductors and insulators", "design": {"substrate": "BaSrTi2O6", "film": "Ir2P", "fit": 1}, "method": "One abrupt interface between two stoichiometric slabs in vacuum, at 0 K, with the film strained to the substrate. Indices are on the axes of each space group's standard setting. Each crystal was relaxed beforehand in r²SCAN+rVV10 in VASP. The learned potential PET-MAD ranked its faces and endings, and with D3 chose the arrangement, and but for magnetic metals and some other magnets set the film's thinning and inner displacements and each slab's far face, which DFT holds as they are. r²SCAN+rVV10 in our DFT code (PAW, 480 eV, dipole correction) relaxed up to 6 Å on each side of the interface, and the same atoms of each slab alone, for up to three pairs of endings. The values are those of the pair with the highest work of separation less the cost of its two cuts, which is the potential's less what the bare slabs gain in DFT. Band edges are those of the unstrained bulk crystals in HSE06, plus any spin–orbit shift from r²SCAN in VASP, lined up by the atoms' potentials in each slab's middle, and followed to the interface along any field there.", "check_against_measurements": {"summary": "The barriers were compared with published measurements on 249 pairs, whatever face was measured and with a pair's two barriers related by its measured gap, and were 0.45 eV off for electrons and 0.53 for holes (root mean square), with the largest misses on wide gaps. Their differences between two substrates under one metal beat predicting none, though for electrons only narrowly without the gaps of over 5 eV, but those between two metals on one substrate didn't: they were 0.44 eV off against 0.38, though 70% of those measured at 0.2 eV or more had the right sign. The works were compared with those of 62 pairs, mostly from liquid drops on ceramics or glass and then raised by 28% (the median by which the solid metals' calculated surface energies exceed their liquids' measured surface tensions), and were 0.76 J/m² too high on average, most of all on nitrides, SiC and diamond, and their differences were worse than predicting none (1.04 against 0.54 J/m²). The dipole is unchecked. Where two metals' barriers were calculated to differ by 0.65 eV or more, the measured difference was typically a third of that, so a ranking of metals is the calculation's, and may not hold in real contacts. The 25 electron barriers that were calculated at 0.6 eV or less, with 1.5 eV or more for holes, were 0.5 eV too low on average. About a fifth of the library was added after this comparison: most of its magnets, ordered alloys and semimetals, every crystal of over 24 atoms, and those with Pr, Nd or a noble gas. Eleven electron barriers with those metals, seven of them Cr's, were then 0.77 eV off, or 0.43 without Cr on BN, which was 2.2 eV too low. Three more were stopped unfinished.", "properties": {"electron barrier": {"bar": "missed, with an error in a change of substrate of 0.63 eV, against a bar of 0.40 and 1.31 for predicting no change", "least_change_taken_as_resolved": "0.65 eV"}, "hole barrier": {"bar": "missed, with an error in a change of substrate of 0.80 eV, against a bar of 0.40 and 1.71 for predicting no change", "least_change_taken_as_resolved": "0.8 eV"}}, "failed": {"a barrier's change between two metals on one substrate": "an error of 0.44 eV, against a bar of 0.40 and 0.38 for predicting no change", "work of separation": "an error in a change of 1.04 J/m², against a bar of 0.45 and 0.54 for predicting no change"}}, "known_limit": "Against measurements of liquid metals on crystals with a gap, this method's works of separation did worse than predicting no change. They are those of ideal, clean faces, and can be many times the measured ones, above all on diamond, SiC and nitrides. Our DFT code often warns that a k-mesh, which is shifted off Γ, lacks the crystal's symmetry. For 107 bulk crystals with that warning, the HSE06 gaps were within 0.1 eV of VASP's. Its effect on the slabs is untested.", "warnings": ["BaSrTi₂O₆ is a small ordered cell, which stands for a crystal whose mixed atoms are usually disordered. Its gap and band edges may differ from a random one's by a few tenths of an eV.", "Nothing tests how far the two crystals would react in time, or whether this interface could be grown. Other faces, endings or oxygen contents can give very different values."], "substrate": {"formula": "BaSrTi2O6", "space_group": "I4mm", "lattice_lengths_A": [5.577, 5.577, 7.928], "face": "(110)", "cells_in_the_ending": 1, "outer_planes_before_relaxing": "Ti₂O₄, BaSrO₂ at 2.0 Å", "on_the_relaxed_bare_face": "each element's outermost atom lies at a depth of 0.0 Å for O, 0.1 Å for Ti, 1.8 Å for Sr and 1.9 Å for Ba", "hse06_gap_eV": 3.31, "r2scan_rvv10_gap_without_spin_orbit_coupling_eV": 2.23, "spin_orbit_coupling_included": true, "bare_ionisation_energy_eV": 7.32, "bare_electron_affinity_eV": 4.01}, "film": {"formula": "Ir2P", "space_group": "Fm-3m", "lattice_lengths_A": [5.531, 5.531, 5.531], "face": "(100)", "cells_in_the_ending": 1, "outer_planes_before_relaxing": "Ir₂, P at 1.4 Å, Ir₂ at 2.8 Å", "on_the_relaxed_bare_face": "each element's outermost atom lies at a depth of 0.0 Å for Ir and 1.3 Å for P", "note": "The lattice lengths are the unstrained crystal's, and the bare levels the strained film's.", "bare_work_function_eV": 5.16}, "fit": "2 cells of Ir₂P(100) on 1 of BaSrTi₂O₆(110), with [010] along [1-11], in 31.3 Å² and 80 atoms; the film is strained by +1.4% and +0.8% in the plane and −0.2% along its normal", "values": {"electron_barrier_eV": 0.95, "hole_barrier_eV": 2.35, "work_of_separation_J_per_m2": 3.24, "shortest_distance_across_A": 2.1, "interface_dipole_eV": 0.19}, "standard_errors": {}, "definitions": {"electron_barrier_eV": "The substrate's conduction edge less the Fermi level.", "hole_barrier_eV": "The Fermi level less the substrate's valence edge.", "work_of_separation_J_per_m2": "The energy to part the interface into two relaxed slabs, with the film still strained.", "shortest_distance_across_A": "The shortest distance between an atom of the substrate and one of the film.", "interface_dipole_eV": "How far joining raises the film's levels against the substrate's, from where a common vacuum level puts them."}, "search": ["the learned potential PET-MAD, with D3's dispersion, relaxed 32 placings of 4 pairs of endings, and has a work of separation of 3.43 J/m² for this one", "BaSrTi₂O₆ ends, before relaxing and in one cell of its face, in Ti₂O₄, BaSrO₂ at 2.0 Å", "Ir₂P ends, before relaxing and in one cell of its face, in Ir₂, P at 1.4 Å, Ir₂ at 2.8 Å", "BaSrTi₂O₆'s indices are on its ordered cell's axes, and its (110) is the (100) face of its parent perovskite"], "other_endings": [], "bonding": "shortest distance across 2.10 Å (Ir–O, the film's atom first); contacts within 1.17 times their covalent radii and 0.7 Å of both atoms' shortest: Ir–O 12.8 per nm² at 2.10–2.11 Å", "structure": {"cell_A": [[5.592, 0.0, 0.0], [-0.029, 5.591, 0.0], [0.0, 0.0, 46.08]], "symbols": "Ba Sr O O O Ti Ti O O O Ba Sr O O O Ti Ti O O O Ba Sr O O O Ti Ti O O O Ba Sr O O O Ti Ti O O O Ba Sr O O O Ti Ti O O O P Ir Ir P Ir Ir P Ir Ir P Ir Ir P Ir Ir P Ir Ir P Ir Ir P Ir Ir P Ir Ir P Ir Ir", "substrate_atoms": 50, "positions_from_the_learned_potential_A": [[2.77, 2.82, 7.12], [0.0, 0.01, 7.4], [2.72, 0.03, 7.13], [5.54, 2.87, 7.13], [1.34, 4.23, 9.07], [2.79, 0.01, 9.03], [-0.01, 2.8, 9.02], [4.12, 4.24, 9.05], [1.35, 1.45, 9.05], [4.15, 1.43, 9.04], [5.57, 0.02, 11.08], [2.78, 2.81, 11.08], [5.51, 2.84, 11.06], [2.75, 0.06, 11.06], [4.13, 1.45, 13.01], [-0.01, 2.79, 13.01], [2.77, 5.59, 13.01], [1.33, 1.46, 13.01], [4.11, 4.25, 13.01], [1.32, 4.25, 13.02], [2.76, 2.82, 14.98], [5.58, 0.01, 14.98], [2.74, 0.05, 14.98], [5.53, 2.85, 14.98], [1.32, 4.25, 16.95], [2.77, 5.59, 16.96], [-0.01, 2.79, 16.96], [4.11, 4.25, 16.96], [1.33, 1.46, 16.96], [4.13, 1.45, 16.96], [5.57, 0.02, 18.93], [2.77, 2.8, 18.93], [5.52, 2.84, 18.93], [2.75, 0.06, 18.93], [4.16, 1.46, 20.89], [5.55, 2.77, 20.9], [2.74, 5.56, 20.9], [1.34, 1.48, 20.88], [4.11, 4.25, 20.89], [1.33, 4.27, 20.9], [2.75, 2.82, 22.84], [5.56, 0.02, 22.86], [2.75, 0.05, 22.86], [5.54, 2.85, 22.86], [1.32, 4.25, 24.72], [2.75, 0.04, 24.86], [5.54, 2.83, 24.86], [4.15, 4.25, 24.72], [1.33, 1.41, 24.72], [4.16, 1.42, 24.72], [2.74, 2.82, 38.96], [1.35, 1.43, 37.74], [4.15, 1.43, 37.75], [5.54, 2.83, 36.36], [4.15, 1.43, 34.99], [4.13, 4.22, 34.99], [2.74, 2.83, 33.62], [4.13, 4.22, 32.24], [4.14, 1.43, 32.24], [5.53, 2.83, 30.85], [4.14, 1.43, 29.49], [1.35, 1.43, 29.49], [2.74, 2.83, 28.09], [4.13, 4.23, 26.78], [4.15, 1.43, 26.79], [5.55, 0.03, 38.96], [4.13, 4.22, 37.74], [1.34, 4.22, 37.75], [2.76, 0.03, 36.36], [1.34, 4.22, 34.99], [1.35, 1.43, 34.99], [5.55, 0.03, 33.62], [1.35, 1.43, 32.24], [1.33, 4.22, 32.24], [2.75, 0.03, 30.85], [1.33, 4.22, 29.49], [4.13, 4.23, 29.49], [5.55, 0.04, 28.09], [1.35, 1.43, 26.78], [1.33, 4.23, 26.79]], "relaxed_positions_A": [[2.77, 2.82, 7.12], [0.0, 0.01, 7.4], [2.72, 0.03, 7.13], [5.54, 2.87, 7.13], [1.34, 4.23, 9.07], [2.79, 0.01, 9.03], [-0.01, 2.8, 9.02], [4.12, 4.24, 9.05], [1.35, 1.45, 9.05], [4.15, 1.43, 9.04], [5.57, 0.02, 11.08], [2.78, 2.81, 11.08], [5.51, 2.84, 11.06], [2.75, 0.06, 11.06], [4.13, 1.45, 13.01], [-0.01, 2.79, 13.01], [2.77, 5.59, 13.01], [1.33, 1.46, 13.01], [4.11, 4.25, 13.01], [1.32, 4.25, 13.02], [2.76, 2.82, 14.98], [5.58, 0.01, 14.98], [2.74, 0.05, 14.98], [5.53, 2.85, 14.98], [1.32, 4.25, 16.95], [2.77, 5.59, 16.96], [-0.01, 2.79, 16.96], [4.11, 4.25, 16.96], [1.33, 1.46, 16.96], [4.13, 1.45, 16.96], [5.57, 0.02, 18.93], [2.77, 2.8, 18.93], [5.52, 2.84, 18.93], [2.75, 0.06, 18.93], [4.12, 1.44, 20.89], [5.59, 2.81, 20.89], [2.78, 5.6, 20.89], [1.32, 1.46, 20.89], [4.1, 4.25, 20.89], [1.31, 4.24, 20.9], [2.75, 2.83, 22.85], [5.57, 0.03, 22.86], [2.75, 0.04, 22.86], [5.53, 2.84, 22.86], [1.32, 4.24, 24.73], [2.76, 0.04, 24.83], [5.54, 2.83, 24.83], [4.15, 4.25, 24.72], [1.33, 1.42, 24.72], [4.16, 1.42, 24.73], [2.74, 2.83, 39.0], [1.35, 1.43, 37.78], [4.15, 1.43, 37.79], [5.54, 2.83, 36.4], [4.15, 1.43, 35.03], [4.13, 4.23, 35.03], [2.74, 2.83, 33.66], [4.13, 4.23, 32.28], [4.15, 1.43, 32.29], [5.54, 2.83, 30.91], [4.15, 1.43, 29.52], [1.35, 1.43, 29.52], [2.74, 2.83, 28.14], [4.13, 4.23, 26.82], [4.15, 1.43, 26.83], [5.55, 0.03, 39.0], [4.14, 4.23, 37.78], [1.34, 4.23, 37.79], [2.76, 0.04, 36.4], [1.34, 4.23, 35.03], [1.35, 1.43, 35.03], [5.55, 0.04, 33.66], [1.35, 1.43, 32.28], [1.34, 4.23, 32.29], [2.76, 0.03, 30.91], [1.34, 4.23, 29.52], [4.13, 4.23, 29.52], [5.55, 0.04, 28.14], [1.35, 1.43, 26.82], [1.34, 4.23, 26.83]], "largest_force_eV_per_A": 0.016}, "run_times": ["structure search with the learned potential PET-MAD and D3 (80 atoms): 190 s on 16 vCPUs (AMD EPYC).", "r²SCAN+rVV10 potentials and edges of a bulk crystal in our DFT code (10 atoms): 10 s on 16 vCPUs (AMD EPYC).", "HSE06 band edges of a bulk crystal in our DFT code (10 atoms): 11 s on 16 vCPUs (AMD EPYC).", "r²SCAN+rVV10 relaxation of a slab in our DFT code, 3 runs (30 to 80 atoms): 62 to 509 s each on 16 vCPUs (AMD EPYC, Intel Xeon).", "r²SCAN+rVV10 single point of a slab in our DFT code, 3 runs (30 to 80 atoms): 42 to 345 s each on 16 vCPUs (AMD EPYC, Intel Xeon)."]}